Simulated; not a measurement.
{"material": "C2/c Cu₆Sn₅(110) on Cmcm InI(111)", "family": "metals on semiconductors and insulators", "design": {"substrate": "InI", "film": "Cu6Sn5", "fit": 1}, "method": "One abrupt interface between two stoichiometric slabs in vacuum, at 0 K, with the film strained to the substrate. Indices are on the axes of each space group's standard setting. Each crystal was relaxed beforehand in r²SCAN+rVV10 in VASP. The learned potential PET-MAD ranked its faces and endings, and with D3 chose the arrangement, and but for magnetic metals and some other magnets set the film's thinning and inner displacements and each slab's far face, which DFT holds as they are. r²SCAN+rVV10 in our DFT code (PAW, 480 eV, dipole correction) relaxed up to 6 Å on each side of the interface, and the same atoms of each slab alone, for up to three pairs of endings. The values are those of the pair with the highest work of separation less the cost of its two cuts, which is the potential's less what the bare slabs gain in DFT. Band edges are those of the unstrained bulk crystals in HSE06, plus any spin–orbit shift from r²SCAN in VASP, lined up by the atoms' potentials in each slab's middle, and followed to the interface along any field there.", "check_against_measurements": {"summary": "The barriers were compared with published measurements on 249 pairs, whatever face was measured and with a pair's two barriers related by its measured gap, and were 0.45 eV off for electrons and 0.53 for holes (root mean square), with the largest misses on wide gaps. Their differences between two substrates under one metal beat predicting none, though for electrons only narrowly without the gaps of over 5 eV, but those between two metals on one substrate didn't: they were 0.44 eV off against 0.38, though 70% of those measured at 0.2 eV or more had the right sign. The works were compared with those of 62 pairs, mostly from liquid drops on ceramics or glass and then raised by 28% (the median by which the solid metals' calculated surface energies exceed their liquids' measured surface tensions), and were 0.76 J/m² too high on average, most of all on nitrides, SiC and diamond, and their differences were worse than predicting none (1.04 against 0.54 J/m²). The dipole is unchecked. Where two metals' barriers were calculated to differ by 0.65 eV or more, the measured difference was typically a third of that, so a ranking of metals is the calculation's, and may not hold in real contacts. The 25 electron barriers that were calculated at 0.6 eV or less, with 1.5 eV or more for holes, were 0.5 eV too low on average. About a fifth of the library was added after this comparison: most of its magnets, ordered alloys and semimetals, every crystal of over 24 atoms, and those with Pr, Nd or a noble gas. Eleven electron barriers with those metals, seven of them Cr's, were then 0.77 eV off, or 0.43 without Cr on BN, which was 2.2 eV too low. Three more were stopped unfinished.", "properties": {"electron barrier": {"bar": "missed, with an error in a change of substrate of 0.63 eV, against a bar of 0.40 and 1.31 for predicting no change", "least_change_taken_as_resolved": "0.65 eV"}, "hole barrier": {"bar": "missed, with an error in a change of substrate of 0.80 eV, against a bar of 0.40 and 1.71 for predicting no change", "least_change_taken_as_resolved": "0.8 eV"}}, "failed": {"a barrier's change between two metals on one substrate": "an error of 0.44 eV, against a bar of 0.40 and 0.38 for predicting no change", "work of separation": "an error in a change of 1.04 J/m², against a bar of 0.45 and 0.54 for predicting no change"}}, "known_limit": "Against measurements of liquid metals on crystals with a gap, this method's works of separation did worse than predicting no change. They are those of ideal, clean faces, and can be many times the measured ones, above all on diamond, SiC and nitrides. Our DFT code often warns that a k-mesh, which is shifted off Γ, lacks the crystal's symmetry. For 107 bulk crystals with that warning, the HSE06 gaps were within 0.1 eV of VASP's. Its effect on the slabs is untested.", "warnings": ["Nothing tests how far the two crystals would react in time, or whether this interface could be grown. Other faces, endings or oxygen contents can give very different values."], "caution": "Some of these results are doubtful; see the notes after them.", "substrate": {"formula": "InI", "space_group": "Cmcm", "lattice_lengths_A": [4.852, 12.628, 4.711], "face": "(111)", "cells_in_the_ending": 1, "outer_planes_before_relaxing": "InI, InI at 0.9 Å", "on_the_relaxed_bare_face": "each element's outermost atom lies at a depth of 0.0 Å for In and 0.0 Å for I", "hse06_gap_eV": 1.42, "r2scan_rvv10_gap_without_spin_orbit_coupling_eV": 1.26, "spin_orbit_coupling_included": true, "bare_ionisation_energy_eV": 4.91, "bare_electron_affinity_eV": 3.5}, "film": {"formula": "Cu6Sn5", "space_group": "C2/c", "lattice_lengths_A": [10.944, 7.237, 9.824], "face": "(110)", "cells_in_the_ending": 1, "outer_planes_before_relaxing": "Cu₂, Sn at 0.3 Å, Cu₂Sn₂ at 1.3 Å, Cu at 1.6 Å", "on_the_relaxed_bare_face": "each element's outermost atom lies at a depth of 0.0 Å for Sn and 0.3 Å for Cu", "note": "The lattice lengths are the unstrained crystal's, and the bare levels the strained film's.", "bare_work_function_eV": 4.44}, "fit": "2 cells of Cu₆Sn₅(110) on 3 of InI(111), with [1-10] along [10-1], in 132.6 Å² and 172 atoms; the film is strained by +4.7% and −0.9% in the plane and −1.5% along its normal", "values": {"electron_barrier_eV": 0.97, "hole_barrier_eV": 0.45, "work_of_separation_J_per_m2": 0.6, "shortest_distance_across_A": 2.58, "interface_dipole_eV": -0.02}, "standard_errors": {}, "definitions": {"electron_barrier_eV": "The substrate's conduction edge less the Fermi level.", "hole_barrier_eV": "The Fermi level less the substrate's valence edge.", "work_of_separation_J_per_m2": "The energy to part the interface into two relaxed slabs, with the film still strained.", "shortest_distance_across_A": "The shortest distance between an atom of the substrate and one of the film.", "interface_dipole_eV": "How far joining raises the film's levels against the substrate's, from where a common vacuum level puts them."}, "search": ["the learned potential PET-MAD, with D3's dispersion, relaxed 48 placings of 3 pairs of endings, and has a work of separation of 0.66 J/m² for this one", "InI ends, before relaxing and in one cell of its face, in InI, InI at 0.9 Å", "Cu₆Sn₅ ends, before relaxing and in one cell of its face, in Cu₂, Sn at 0.3 Å, Cu₂Sn₂ at 1.3 Å, Cu at 1.6 Å"], "other_endings": ["in the same DFT with Cu₆Sn₅ ending in Sn, CuSn at 0.7 Å, CuSn at 1.1 Å, Cu₂Sn₂ at 2.1 Å, which ranks 0.07 J/m² behind: electron barrier 0.83 eV, hole barrier 0.59 eV, dipole +0.09 eV and work of separation 0.52 J/m², with a bare work function of 4.42 eV for Cu₆Sn₅ and Cu–In nearest across (its joined cell's furthest atom, of In, moved 2.16 Å; less sure, for a rearranged joined cell)", "in the same DFT with Cu₆Sn₅ ending in CuSn, Cu₂Sn₂ at 1.0 Å, Cu at 1.3 Å, Sn at 1.9 Å (the cut goes through a plane of Cu₂Sn, and leaves it partly filled, with CuSn), which ranks 0.08 J/m² behind: electron barrier 0.84 eV, hole barrier 0.58 eV, dipole +0.11 eV and work of separation 0.61 J/m², with a bare work function of 4.45 eV for Cu₆Sn₅ and Cu–In nearest across (its joined cell's furthest atom, of In, moved 1.47 Å; less sure, for a rearranged joined cell)"], "bonding": "shortest distance across 2.58 Å (Cu–In, the film's atom first); contacts within 1.17 times their covalent radii and 0.7 Å of both atoms' shortest: Cu–In 8.3 per nm² at 2.58–3.03 Å, Cu–I 2.3 per nm² at 2.60–2.67 Å, Sn–I 1.5 per nm² at 2.93–3.16 Å, Sn–In 1.5 per nm² at 3.13–3.15 Å", "structure": {"cell_A": [[6.763, 0.0, 0.0], [1.541, 19.609, 0.0], [0.0, 0.0, 48.0]], "symbols": "In I I In In I I In In I I In In I I In In I I In In I I In In I I In In I I In In I I In In I I In In I I In In I I In In I I In In I I In In I I In In I I In In I I In In I I In In I I In In I I In In I I In Sn Sn Cu Cu Sn Sn Sn Cu Cu Cu Sn Cu Cu Sn Cu Cu Cu Sn Sn Sn Cu Cu Sn Sn Cu Cu Sn Sn Sn Cu Cu Cu Sn Cu Cu Sn Cu Cu Cu Sn Sn Sn Cu Cu Sn Sn Cu Cu Sn Sn Sn Cu Cu Cu Sn Cu Cu Sn Cu Cu Cu Sn Sn Sn Cu Cu Sn Sn Cu Cu Sn Sn Sn Cu Cu Cu Sn Cu Cu Sn Cu Cu Cu Sn Sn Sn Cu Cu", "substrate_atoms": 84, "positions_from_the_learned_potential_A": [[1.95, 0.09, 7.28], [5.19, 0.67, 7.31], [1.82, 3.26, 8.0], [5.27, 3.67, 8.23], [3.58, 5.82, 10.27], [6.96, 6.41, 10.53], [5.35, 2.37, 11.22], [1.99, 3.03, 11.33], [0.42, 4.93, 13.67], [3.8, 5.5, 13.82], [2.16, 1.49, 14.5], [5.54, 2.06, 14.65], [3.9, 4.06, 16.93], [0.52, 4.62, 17.09], [5.64, 0.62, 17.76], [2.26, 1.19, 17.92], [0.62, 3.18, 20.2], [4.0, 3.75, 20.35], [0.62, 6.28, 21.03], [5.74, 0.31, 21.18], [4.1, 2.34, 23.52], [0.69, 2.87, 23.43], [3.93, 5.49, 24.5], [7.21, 6.13, 24.33], [6.67, 0.53, 28.26], [3.83, 1.88, 26.95], [0.53, 4.07, 26.98], [3.18, 5.54, 27.65], [6.97, 6.62, 7.28], [3.45, 7.2, 7.31], [6.84, 9.8, 8.0], [3.53, 10.21, 8.23], [1.84, 12.36, 10.27], [5.22, 12.94, 10.53], [3.61, 8.91, 11.22], [7.01, 9.57, 11.33], [5.44, 11.47, 13.67], [2.06, 12.03, 13.82], [7.18, 8.03, 14.5], [3.8, 8.6, 14.65], [2.16, 10.59, 16.93], [5.54, 11.16, 17.09], [3.9, 7.16, 17.76], [7.28, 7.72, 17.92], [5.64, 9.72, 20.2], [2.26, 10.29, 20.35], [5.64, 12.82, 21.03], [4.0, 6.85, 21.18], [2.32, 8.93, 23.47], [5.77, 9.44, 23.44], [2.33, 11.98, 24.19], [5.7, 12.67, 24.3], [5.34, 8.11, 28.68], [1.36, 8.15, 27.17], [4.73, 10.66, 26.96], [1.22, 11.39, 27.84], [5.23, 13.16, 7.28], [1.71, 13.74, 7.31], [5.1, 16.33, 8.0], [1.79, 16.74, 8.23], [6.86, 18.9, 10.27], [3.48, 19.48, 10.53], [1.87, 15.45, 11.22], [5.27, 16.1, 11.33], [3.7, 18.0, 13.67], [7.08, 18.57, 13.82], [5.44, 14.57, 14.5], [2.06, 15.13, 14.65], [7.18, 17.13, 16.93], [3.8, 17.7, 17.09], [2.16, 13.69, 17.76], [5.54, 14.26, 17.92], [3.9, 16.26, 20.2], [7.28, 16.82, 20.35], [3.9, 19.35, 21.03], [2.26, 13.39, 21.18], [7.55, 15.53, 23.49], [4.1, 15.93, 23.6], [7.45, 18.55, 24.35], [3.96, 19.08, 24.48], [4.86, 14.26, 27.19], [1.68, 14.97, 26.81], [5.2, 17.47, 27.7], [2.45, 17.44, 29.0], [0.79, 8.67, 40.72], [4.16, 9.35, 40.36], [1.25, 6.2, 39.79], [1.75, 10.95, 39.75], [6.2, 12.47, 39.79], [1.59, 3.71, 39.12], [3.69, 6.55, 39.08], [5.95, 5.09, 38.8], [6.36, 10.03, 38.68], [3.98, 11.4, 38.66], [6.87, 7.54, 37.94], [4.02, 3.92, 37.71], [4.42, 8.83, 37.64], [2.01, 10.08, 37.28], [4.88, 6.19, 36.71], [2.54, 7.53, 36.59], [2.91, 12.53, 36.54], [5.42, 11.24, 36.49], [6.52, 4.01, 36.39], [2.78, 5.09, 35.5], [7.21, 6.55, 35.48], [1.0, 11.46, 35.19], [4.81, 8.21, 35.03], [1.41, 8.79, 34.43], [5.25, 5.56, 34.26], [5.8, 10.43, 33.92], [3.45, 11.86, 33.95], [6.48, 13.0, 33.07], [0.89, 5.76, 33.02], [3.34, 4.45, 33.02], [3.71, 9.4, 32.87], [1.31, 10.82, 32.75], [4.22, 6.9, 32.12], [2.19, 13.07, 31.77], [1.82, 8.13, 31.79], [6.18, 9.47, 31.4], [2.28, 5.66, 30.79], [6.65, 6.93, 30.81], [7.08, 11.91, 30.57], [2.67, 10.43, 30.55], [3.87, 3.45, 30.6], [6.87, 4.51, 29.82], [4.61, 5.84, 29.76], [5.04, 10.84, 29.53], [1.56, 18.47, 40.72], [4.93, 19.15, 40.36], [2.02, 16.0, 39.79], [0.98, 1.15, 39.75], [5.43, 2.66, 39.79], [2.36, 13.52, 39.12], [4.46, 16.35, 39.08], [6.72, 14.89, 38.8], [5.59, 0.23, 38.68], [3.21, 1.6, 38.66], [7.64, 17.34, 37.94], [4.79, 13.72, 37.71], [5.19, 18.63, 37.64], [1.24, 0.27, 37.28], [5.65, 15.99, 36.71], [3.31, 17.34, 36.59], [2.14, 2.73, 36.54], [4.65, 1.43, 36.49], [7.29, 13.81, 36.39], [3.55, 14.89, 35.5], [7.98, 16.36, 35.48], [0.23, 1.66, 35.19], [5.58, 18.01, 35.03], [2.17, 18.59, 34.43], [6.0, 15.36, 34.25], [5.04, 0.61, 33.92], [2.67, 2.04, 33.97], [5.75, 3.16, 33.15], [1.62, 15.56, 33.02], [4.09, 14.26, 32.96], [4.47, 19.19, 32.89], [0.53, 0.95, 32.73], [5.01, 16.69, 32.1], [1.45, 3.24, 31.81], [2.57, 17.99, 31.78], [6.8, 19.29, 31.36], [3.02, 15.47, 30.81], [7.36, 16.76, 30.84], [6.34, 2.08, 30.64], [2.03, 0.72, 30.57], [4.56, 13.23, 30.46], [7.58, 14.36, 29.77], [5.3, 15.67, 29.66], [4.33, 1.2, 29.42]], "relaxed_positions_A": [[1.95, 0.09, 7.28], [5.19, 0.67, 7.31], [1.82, 3.26, 8.0], [5.27, 3.67, 8.23], [3.58, 5.82, 10.27], [6.96, 6.41, 10.53], [5.35, 2.37, 11.22], [1.99, 3.03, 11.33], [0.42, 4.93, 13.67], [3.8, 5.5, 13.82], [2.16, 1.49, 14.5], [5.54, 2.06, 14.65], [3.9, 4.06, 16.93], [0.52, 4.62, 17.09], [5.64, 0.62, 17.76], [2.26, 1.19, 17.92], [0.62, 3.18, 20.2], [4.0, 3.75, 20.35], [0.62, 6.28, 21.03], [5.74, 0.31, 21.18], [4.13, 2.33, 23.47], [0.67, 2.86, 23.44], [3.96, 5.47, 24.52], [7.26, 6.13, 24.3], [6.66, 0.53, 28.34], [3.96, 1.88, 26.96], [0.65, 4.04, 26.99], [3.24, 5.55, 27.56], [6.97, 6.62, 7.28], [3.45, 7.2, 7.31], [6.84, 9.8, 8.0], [3.53, 10.21, 8.23], [1.84, 12.36, 10.27], [5.22, 12.94, 10.53], [3.61, 8.91, 11.22], [7.01, 9.57, 11.33], [5.44, 11.47, 13.67], [2.06, 12.03, 13.82], [7.18, 8.03, 14.5], [3.8, 8.6, 14.65], [2.16, 10.59, 16.93], [5.54, 11.16, 17.09], [3.9, 7.16, 17.76], [7.28, 7.72, 17.92], [5.64, 9.72, 20.2], [2.26, 10.29, 20.35], [5.64, 12.82, 21.03], [4.0, 6.85, 21.18], [2.32, 8.95, 23.42], [5.76, 9.43, 23.47], [2.34, 11.98, 24.17], [5.73, 12.62, 24.24], [5.37, 8.15, 28.7], [1.31, 8.19, 27.17], [4.66, 10.7, 27.0], [1.14, 11.41, 27.84], [5.23, 13.16, 7.28], [1.71, 13.74, 7.31], [5.1, 16.33, 8.0], [1.79, 16.74, 8.23], [6.86, 18.9, 10.27], [3.48, 19.48, 10.53], [1.87, 15.45, 11.22], [5.27, 16.1, 11.33], [3.7, 18.0, 13.67], [7.08, 18.57, 13.82], [5.44, 14.57, 14.5], [2.06, 15.13, 14.65], [7.18, 17.13, 16.93], [3.8, 17.7, 17.09], [2.16, 13.69, 17.76], [5.54, 14.26, 17.92], [3.9, 16.26, 20.2], [7.28, 16.82, 20.35], [3.9, 19.35, 21.03], [2.26, 13.39, 21.18], [7.51, 15.54, 23.44], [4.07, 15.94, 23.6], [7.43, 18.52, 24.33], [3.92, 19.09, 24.41], [4.79, 14.28, 27.06], [1.62, 15.02, 26.81], [5.15, 17.46, 27.69], [2.48, 17.43, 29.01], [0.78, 8.66, 40.76], [4.16, 9.34, 40.41], [1.25, 6.19, 39.84], [1.75, 10.94, 39.8], [6.2, 12.46, 39.84], [1.58, 3.7, 39.17], [3.69, 6.54, 39.12], [5.95, 5.08, 38.85], [6.36, 10.03, 38.73], [3.98, 11.4, 38.71], [6.86, 7.53, 37.98], [4.01, 3.91, 37.76], [4.41, 8.82, 37.68], [2.01, 10.07, 37.33], [4.88, 6.18, 36.76], [2.54, 7.52, 36.64], [2.91, 12.53, 36.59], [5.42, 11.23, 36.54], [6.51, 4.0, 36.44], [2.77, 5.08, 35.54], [7.21, 6.54, 35.53], [1.0, 11.45, 35.23], [4.8, 8.2, 35.08], [1.41, 8.79, 34.44], [5.23, 5.56, 34.28], [5.81, 10.42, 33.95], [3.46, 11.85, 33.98], [6.48, 13.01, 33.12], [0.88, 5.75, 33.05], [3.32, 4.44, 33.06], [3.71, 9.38, 32.92], [1.3, 10.87, 32.78], [4.24, 6.89, 32.14], [2.2, 13.08, 31.8], [1.82, 8.1, 31.82], [6.17, 9.47, 31.44], [2.27, 5.66, 30.83], [6.65, 6.92, 30.83], [7.06, 11.92, 30.61], [2.65, 10.37, 30.58], [3.88, 3.48, 30.62], [6.87, 4.5, 29.83], [4.59, 5.86, 29.73], [5.03, 10.84, 29.56], [1.55, 18.46, 40.76], [4.93, 19.14, 40.41], [2.02, 15.99, 39.84], [0.98, 1.14, 39.8], [5.43, 2.66, 39.84], [2.35, 13.51, 39.17], [4.46, 16.34, 39.12], [6.72, 14.88, 38.85], [5.59, 0.22, 38.73], [3.21, 1.59, 38.71], [7.63, 17.33, 37.98], [4.78, 13.71, 37.76], [5.18, 18.62, 37.68], [1.24, 0.26, 37.33], [5.65, 15.99, 36.76], [3.31, 17.33, 36.64], [2.14, 2.72, 36.59], [4.65, 1.42, 36.54], [7.28, 13.8, 36.44], [3.55, 14.89, 35.54], [7.98, 16.35, 35.53], [0.23, 1.65, 35.23], [5.57, 18.0, 35.08], [2.16, 18.59, 34.45], [6.0, 15.37, 34.28], [5.03, 0.6, 33.95], [2.68, 2.03, 34.01], [5.74, 3.16, 33.18], [1.62, 15.59, 33.03], [4.07, 14.26, 33.0], [4.46, 19.18, 32.96], [0.53, 0.97, 32.75], [5.01, 16.68, 32.13], [1.45, 3.24, 31.84], [2.56, 18.0, 31.81], [6.76, 19.31, 31.41], [3.03, 15.46, 30.83], [7.37, 16.79, 30.83], [6.33, 2.09, 30.67], [2.03, 0.69, 30.62], [4.57, 13.26, 30.45], [7.58, 14.37, 29.79], [5.29, 15.69, 29.69], [4.3, 1.22, 29.46]], "largest_force_eV_per_A": 0.031}, "notes_on_the_results": {"warnings": ["The joined cell has rearranged, moving an atom of In in InI by 2.3 Å, and another search could end elsewhere.", "The crystals have begun to react or mix, and the values include that. These atoms have lost at least half of their shortest bonds to their own crystal, and are bonded to the other: 1 In of InI (from I to Cu).", "Alone, the slab of Cu₆Sn₅ has rearranged, moving an atom of Cu by 2.7 Å. Its bare levels are that slab's, and the work is measured against it."]}, "run_times": ["structure search with the learned potential PET-MAD and D3 (172 atoms): 656 s on 16 vCPUs (AMD EPYC).", "r²SCAN+rVV10 potentials and edges of a bulk crystal in our DFT code (4 atoms): 4 s on 16 vCPUs (AMD EPYC).", "HSE06 band edges of a bulk crystal in our DFT code (4 atoms): 8 s on 16 vCPUs (AMD EPYC).", "r²SCAN+rVV10 relaxation of a slab in our DFT code, 3 runs (172 atoms): 740 to 1,281 s each on 60 vCPUs (AMD EPYC, Intel Xeon).", "r²SCAN+rVV10 single point of a slab in our DFT code, 3 runs (172 atoms): 346 to 1,238 s each on 60 vCPUs (AMD EPYC, Intel Xeon).", "r²SCAN+rVV10 relaxation of a slab in our DFT code, 4 runs (84 to 88 atoms): 157 to 281 s each on 16 vCPUs (AMD EPYC).", "r²SCAN+rVV10 single point of a slab in our DFT code, 4 runs (84 to 88 atoms): 146 to 232 s each on 16 vCPUs (AMD EPYC)."]}